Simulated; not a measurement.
{"formula": "Sr2Zn15In2", "space_group": "R-3m", "property": "Bader charges", "method": {"name": "r²SCAN, with Bader's analysis of the density", "program": "our DFT code", "known_error": "In our tests on over 100 crystals, our DFT code's and VASP's mean charges of an element differed by 0.01 e in the median, and by about 0.3 e at most, in perchlorates, where our DFT code's match a calculation with all the electrons."}, "notes": ["Sites are numbered by element in the order of the structure's list, and are given only where an element's atoms differ by 0.05 e or more.", "A Bader charge is not an oxidation state: in a salt it's usually smaller, and in an alloy it also counts how the atoms share the space.", "Our own script averages the atoms' charges, and gives any maximum of the density on a bond between two like atoms of a non-metal or metalloid to those atoms.", "Electrons between the atoms, as in an electride, count as an atom's unless the density has a maximum there."], "values": {"mean_charges_e": {"Sr": 1.3, "Zn": -0.16, "In": -0.1}, "charges_of_unlike_sites_e": {"Zn1": -0.11, "Zn2": -0.16, "Zn3": -0.19}, "mean_basin_volumes_Å3": {"Sr": 18.4, "Zn": 16.8, "In": 21.1}}, "structure": {"cell": {"a": 9.267, "c": 13.363}, "sites": [["Sr", "6c", 0, 0, 0.3429], ["Zn", "9d", 0.5, 0, 0.5], ["Zn", "18f", 0.3003, 0, 0], ["Zn", "18h", 0.1613, 0.8387, 0.4902], ["In", "6c", 0, 0, 0.1046]], "relaxed_in": "r²SCAN", "starting_structure": "a guess, made by putting other elements into a known structure and scaling its cell"}, "ground_state": {"method": "r²SCAN", "program": "our DFT code", "energy_above_hull_meV_per_atom": 86, "magnetic_order": "none"}, "run_times": {"this_property": ["Our DFT code, r²SCAN single point with Bader charges (19 atoms, 7×7×7 k-mesh): 30 s on 16 vCPUs (Intel Xeon)."]}}